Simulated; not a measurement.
{"film": "amorphous In–Ga–Zn oxide (In:Ga:Zn = 2:1:3)", "defect": "a doubly ionised oxygen vacancy", "series": "Oxygen vacancies in whole cells of amorphous In–Ga–Zn oxides, from film to film", "method": "Plane-wave PAW DFT in our DFT code, at the one k-point (¼, ¼, ¼) and at the film's own fixed lattice. r²SCAN found the structures, with the middle of a smooth cutoff at 330 eV in the searches and then at 540 eV. HSE06, DD-PBE0 and HISS are single points at those structures, at 510 eV. DD-PBE0 has 1/ε∞ = 0.26 of exact exchange, by the film's calculated ε∞, and HISS is a double range-separated hybrid. An even number of electrons was relaxed without spin, and then tested for a lower magnetic state in r²SCAN, but not in the hybrids. \"HSE06, relaxed\" has each structure converged again in HSE06. The search alone was at the k-point (½, ½, ½). A site is named by the metals about its O in the perfect film. A vacancy's site is the O's place that is left over when all O are matched to those by the least movement. The vacancy was relaxed at every O, and again with each near O halfway into it. Further starts came from a learned potential, which relaxed nine hard shakes at every O, and annealed the 16 lowest sites for 16 ps at up to 900 K. The neutral vacancy was relaxed at every O and about the lowest ionised forms, with metals drawn together, but had no anneal of its own, which may raise the level. A neutral form counts only if it keeps its electrons, though one that gives them to the conduction band may lie lower. A minimum or a hop wasn't kept if its atoms that move over 0.5 Å (16 or more, for a neutral form) form a chain across the cell, and so join their own images. A glass can relax for good when it's disturbed. So at low or limiting minima the defect was undone and the film relaxed, and any gain of over 0.05 eV was added back there, and at each minimum that is nearer to that film than to the first. That test can miss a gain, so a low site may still owe some of its depth to one. It can also find a gain that a form hadn't taken, which puts that form too high. A vacancy's O was put back in its own place and in other holes, 24 of them for the lowest sites. Hops between those minima were then tried in rounds, the likeliest to carry the flow first, by nudged elastic bands, and each saddle was converged and relaxed down both sides. It gets the lesser of their gains, and lies no lower than either. A converged elastic band also joins its own ends, at its top, and a low one that failed to was run longer, with twice the images. A band can step over a narrow saddle or a gain, or pass through a minimum or a hop that spans the cell, and so may join its ends too low. A minimum's chain across the cell was counted from the first film. But once the search had ended, up to two refused minima of charge +2 were tested further, if they lay over 0.05 eV under the lowest and had no chain as counted from a film that had relaxed for good. Each was kept if it stayed that low after more tests for a gain, and also after allowing for its change against plain vacancies in a cell four times as large. A gain that those tests found was also added back at any kept minimum that is nearer to its film than to every earlier one. The long-range barrier is the top of the lowest way that was found from a site to its own periodic image, over the cell's lowest site, without the zero-point energy. The diffusivity D is that of one defect in equilibrium on the whole periodic network, as the mean of three axes. The search aims at the lowest way in any direction, so D is often that of one channel, which repeats from cell to cell. Rates are from harmonic transition-state theory with quantum modes and no thermal expansion, times Skodje and Truhlar's tunnelling factor for a parabolic barrier. A prefactor is one saddle's rate divided by exp(−barrier/kT), so it includes the zero-point energy, which the barrier leaves out. Every method's rate has r²SCAN's prefactor, in which any other mode within 15 cm⁻¹ of zero counts as 15. The modes are the whole cell's, at the search's settings. A site's share of the time includes its vibrations' free energy, and a rate from the lowest site counts only for that site's share. Only the sites and saddles that matter most were converged at 540 eV, and have their own hybrids and modes. The rest keep the search's energies, moved as those moved on average, though a hybrid can reorder them by a few tenths of an eV. A linear fit of ours, of the hybrids' energies to interatomic distances, then picked any further minima of charge +2 that a hybrid might put under the lowest, and up to three of those were converged too. One was passed over if it lay in another relaxed film, or if its own or a neighbour's undoing showed a gain in r²SCAN, or by that fit one of over half its depth in a hybrid. No value is the fit's. It also picked saddles to converge, where their assumed heights made a hybrid's way across seem too low or too high. A step's free energy is never taken as lower than that of either end. Where unconverged minima more than halved D in that way, the weightiest were converged too. A missed hop would make D too low, and a missed deeper site too high. A real film also has rarer and deeper sites than one cell, and other defects that trap, so fewer defects should move more slowly there. A formation energy has the Fermi level at the same method's conduction edge, with the atoms at rest, counts O from ½O₂ and H from ½H₂, and has Kumagai and Oba's correction for a charge's images, as the mean over the cell's converged structures at that charge. The level is the Fermi level at which the lowest forms that were found at the two charges tie, wherever they lie in the cell. It's counted from that edge, so one in the gap is negative. D is the vacancy's, as the net flow of O that it carries, and not a tracer's. D at the edge is for the Fermi level at the conduction edge, if the ionised vacancy freely becomes the cell's lowest neutral one, which is assumed not to move. That one's hops would raise it, and a lower neutral form would lower it. It leaves out the charge +1, and the change in vibrations between those two. In, Ga and Zn count as bonded to O within 2.65, 2.35 and 2.5 Å, and to H within 2.45, 2.2 and 2.25. A bond to O is broken or made if it passes that by 0.15 Å on both sides.", "film's_making": "The film is modelled by 7 cubic, periodic and stoichiometric cells of 162 atoms, with no surface and no hydrogen of their own. A learned potential cooled each from a melt, at 10 K/ps from 1,900 to 700 K, at no pressure. 3 more of this film's cells were dropped for beginning to crystallise. r²SCAN relaxed the cells to zero pressure, though a cube keeps a shear stress of about 1 GPa, and aged them: it put a vacancy (neutral, and +2) or a proton at each O, or a hydride beside each metal atom, relaxed, undid that and relaxed again, and kept any form that was over 0.04 eV lower with no O–O or metal–metal bond. A wider search can still find lower ones. A sputtered or ALD film isn't made so, and its structure may differ.", "known_errors": "An ionised vacancy's change fills much of so small a cell, so one cell's figures are rough. In six cells of different compositions, r²SCAN's search went on with more starts at every O, about 65% more hops and a longer anneal at 1,000 K. That found a lower way across in three, by 0.10 to 0.32 eV, and moved the barrier by 0.13 eV (root mean square; 9%) and D at 300 °C by 0.9 of a decade. In 12 cells the lowest site and the two weightiest saddles were converged again in a cell eight times as large, in r²SCAN at the lower cutoff and with no new search. The heights of 19 saddles moved by 0.27 eV (root mean square; 19% of the mean barrier), and by up to 0.8, while 5 didn't converge. None of those cells was of lowered density. A minimum that is nearer to several relaxed films than to the first takes the greatest of their gains, which may be too much. At the search's own sites every method takes r²SCAN's gain, which the lowest has in about a third of the cells. Some of a site's depth in a hybrid may be a gain of the film's that r²SCAN lacks. The remaining tests were of single hops in such films. At the full cutoff and with opposite finite differences, 12 hops' r²SCAN prefactors moved by 0.08 of a decade (root mean square; 20%), but the harmonic approximation itself wasn't tested. At the same structures, 31 r²SCAN barriers differed in VASP by 0.05 eV (root mean square; 6%). Against the RPA at the same structures, 36 barriers of defects with H were on average 12% lower in r²SCAN, and 7 to 8% in HSE06 and DD-PBE0, while HISS's scattered by 12%. For 24 of bare vacancies, the root mean square difference was 5% in HSE06 and DD-PBE0, 10% in r²SCAN and 14% in HISS.", "lab_check": "We found no measured barrier or rate that is known to be this defect's, so these values are unchecked. Models of films' anneals and transistors' drift that were built on like calculations have missed their tests against measurements.", "cell": {"name": "cell 4", "atoms": "In24 Ga12 Zn36 O90", "side_Å": 12.63, "film's_density_g/cm³": 6.06, "defects_per_cm³": "5e+20"}, "search": "685 relaxations and 630 tried hops gave 527 minima and 307 saddles that were kept. Of those, 7 sites and 10 tops were converged at 540 eV and kept, which in r²SCAN at 300 °C have 91% of the defect's time and 92% of the resistance. The main ones are given.", "lowest_sites": [{"site": "O 120 (In2Zn2)", "film's_change": {"furthest_move": "Zn by 1.97 Å", "move_over_0.5_Å": "6 Zn and 9 O", "bonds_broken": "6 In–O and 6 Zn–O", "bonds_made": "2 In–O and 6 Zn–O"}, "over_the_lowest_eV": {"r²SCAN": 0.0, "HSE06": 0.0, "DD-PBE0": 0.0, "HISS": 0.0, "HSE06, relaxed": 0.0}, "share_of_the_defect's_time_in_r²SCAN": {"100 °C": "57%", "400 °C": "36%"}, "notes": ["Here or in a minimum beside it the film itself has relaxed for good, for which 0.10 eV, from the search, was added to every method's energy."]}, {"site": "O 120 (In2Zn2)", "film's_change": {"furthest_move": "Zn by 1.98 Å", "move_over_0.5_Å": "5 Zn and 8 O", "bonds_broken": "4 In–O and 6 Zn–O", "bonds_made": "2 In–O and 5 Zn–O"}, "over_the_lowest_eV": {"r²SCAN": 0.03, "HSE06": 0.04, "DD-PBE0": 0.04, "HISS": 0.03, "HSE06, relaxed": 0.04}, "share_of_the_defect's_time_in_r²SCAN": {"100 °C": "28%", "400 °C": "25%"}, "notes": ["Here or in a minimum beside it the film itself has relaxed for good, for which 0.10 eV, from the search, was added to every method's energy."]}], "lowest_way_across_in_r²SCAN": {"steps": 14, "sites": "O 105 (In2Zn2), O 87 (In4), O 120 (In2Zn2), O 87 (In4), O 120 (In2Zn2), O 106 (InZn2), O 103 (InZn2), O 144 (GaZn4), O 156 (InGaZn2), O 105 (In2Zn2)"}, "limiting_steps": [{"step": "O moves into the vacancy", "top": "a saddle", "sites": ["InGaZn2", "In2Zn2"], "O_moves_Å": 1.86, "film's_change": {"furthest_move": "O by 2.35 Å", "move_over_0.5_Å": "6 O and 1 Zn", "bonds_broken": "3 In–O and 5 Zn–O", "bonds_made": "1 In–O and 6 Zn–O"}, "imaginary_wavenumber_cm⁻¹": 72, "over_the_lowest_site_eV": {"r²SCAN": 1.53, "HSE06": 1.68, "DD-PBE0": 1.7, "HSE06, relaxed": 1.69}, "prefactor_from_r²SCAN's_lowest_site_THz": {"100 °C": 810.0, "200 °C": 740.0, "300 °C": 710.0, "400 °C": 690.0}, "share_of_the_network's_resistance_in_r²SCAN": {"100 °C": "93%", "400 °C": "50%"}, "sets_the_barrier_in": ["r²SCAN", "HSE06", "DD-PBE0", "HSE06, relaxed"]}, {"step": "O moves into the vacancy", "top": "a saddle", "sites": ["GaZn4", "InGaZn2"], "O_moves_Å": 1.71, "film's_change": {"furthest_move": "O by 1.71 Å", "move_over_0.5_Å": "2 O and 1 Zn", "bonds_broken": "3 Zn–O", "bonds_made": "2 Zn–O"}, "moving_O's_metals": "Ga at 1.77 Å (4 O), Zn at 1.88 Å (4 O), Zn at 1.96 Å (5 O)", "atoms_within_3.5_Å_of_the_moving_O_xyz": "O 0.00 0.00 0.00; Ga 1.30 -1.04 0.58; Zn -0.83 1.11 -1.27; Zn -1.47 -0.79 1.02; O -2.56 0.49 -0.57; O 0.43 -1.72 2.07; O 2.63 -0.06 1.55; O 2.21 -2.19 -0.49; O -2.13 0.61 2.32; O -0.65 0.62 -3.10; O -0.58 3.06 -1.37; Zn 2.77 1.70 -1.18; Zn -0.24 3.43 0.49; O 0.16 2.66 2.24", "imaginary_wavenumber_cm⁻¹": 68, "over_the_lowest_site_eV": {"r²SCAN": 1.29, "HSE06": 1.38}, "prefactor_from_r²SCAN's_lowest_site_THz": {"100 °C": 39.0, "200 °C": 34.0, "300 °C": 31.0, "400 °C": 30.0}, "share_of_the_network's_resistance_in_r²SCAN": {"100 °C": "1%", "400 °C": "18%"}}, {"step": "the film rearranges about the defect", "top": "a saddle", "sites": ["InZn3", "In2Zn2"], "O_moves_Å": 1.37, "film's_change": {"furthest_move": "O by 1.37 Å", "move_over_0.5_Å": "4 O and 1 Zn", "bonds_broken": "2 In–O and 2 Zn–O", "bonds_made": "3 In–O and 2 Zn–O"}, "moving_O's_metals": "Zn at 1.90 Å (4 O), Zn at 1.97 Å (5 O), In at 2.64 Å (5 O)", "atoms_within_3.5_Å_of_the_moving_O_xyz": "O 0.00 0.00 0.00; Zn 0.72 0.80 1.56; Zn 0.17 -1.91 -0.43; In -2.09 -0.71 1.45; In 2.15 0.73 -1.47; O 0.54 2.12 -1.69; O -0.86 -1.54 -2.14; Zn -0.50 2.74 0.08; O 1.17 -2.22 1.36; O -0.62 -0.01 2.84; O -2.92 0.15 -0.25; In -2.06 0.19 -2.12; O 0.84 2.76 1.60; Zn 2.84 -1.31 1.11; O 2.57 0.32 2.17", "imaginary_wavenumber_cm⁻¹": 154, "over_the_lowest_site_eV": {"r²SCAN": 1.27, "HSE06": 1.48, "DD-PBE0": 1.5, "HSE06, relaxed": 1.49}, "prefactor_from_r²SCAN's_lowest_site_THz": {"100 °C": 12.0, "200 °C": 9.8, "300 °C": 8.8, "400 °C": 8.3}, "share_of_the_network's_resistance_in_r²SCAN": {"100 °C": "1%", "400 °C": "5%"}}, {"step": "the film rearranges about the defect", "top": "a saddle", "sites": ["GaZn4", "InZn2"], "O_moves_Å": 1.11, "film's_change": {"furthest_move": "O by 1.11 Å", "move_over_0.5_Å": "2 O and 1 Ga", "bonds_broken": "2 In–O and 1 Ga–O", "bonds_made": "1 In–O, 1 Ga–O and 1 Zn–O"}, "imaginary_wavenumber_cm⁻¹": 150, "over_the_lowest_site_eV": {"r²SCAN": 1.34, "HSE06": 1.57, "DD-PBE0": 1.6, "HSE06, relaxed": 1.57}, "prefactor_from_r²SCAN's_lowest_site_THz": {"100 °C": 240.0, "200 °C": 180.0, "300 °C": 150.0, "400 °C": 130.0}, "share_of_the_network's_resistance_in_r²SCAN": {"100 °C": "1%", "400 °C": "4%"}, "sets_the_barrier_in": ["HISS"]}], "long-range_barrier_eV": {"r²SCAN": 1.53, "HSE06": 1.69, "DD-PBE0": 1.7, "HISS": 1.94, "HSE06, relaxed": 1.69}, "its_range_across_methods": {"eV": 0.4, "percent_of_their_mean": 24}, "that_barrier_plus_the_lowest_site's_formation_energy_eV": {"r²SCAN": 2.91, "HSE06": 3.03, "DD-PBE0": 3.73, "HISS": 3.99, "HSE06, relaxed": 3.11}, "plainly_relaxed_vacancies_over_the_lowest_site_in_r²SCAN_eV": {"least": 0.22, "median": 1.62}, "level_(+2/0)_between_the_lowest_forms,_from_the_conduction_edge_eV": {"r²SCAN": 0.67, "HSE06": 0.55, "DD-PBE0": 0.22, "HISS": 0.38, "HSE06, relaxed": 0.52}, "diffusivity": {"100 °C": {"log10_of_D_in_cm²/s": {"r²SCAN": -20.3, "HSE06": -22.3, "DD-PBE0": -22.6, "HISS": -26.3, "HSE06, relaxed": -22.3}, "range_in_decades": 6.0, "log10_of_D_at_the_edge": "the same"}, "200 °C": {"log10_of_D_in_cm²/s": {"r²SCAN": -16.1, "HSE06": -17.7, "DD-PBE0": -17.9, "HISS": -21.0, "HSE06, relaxed": -17.7}, "range_in_decades": 4.9, "log10_of_D_at_the_edge": "the same"}, "300 °C": {"log10_of_D_in_cm²/s": {"r²SCAN": -13.4}, "range_in_decades": 4.1, "log10_of_D_at_the_edge": "the same"}, "400 °C": {"log10_of_D_in_cm²/s": {"r²SCAN": -11.6, "HSE06": -12.7, "DD-PBE0": -12.9, "HISS": -15.1, "HSE06, relaxed": -12.8}, "range_in_decades": 3.5, "log10_of_D_at_the_edge": "the same"}}, "Arrhenius_fit_of_D": {"activation_energy_eV": {"r²SCAN": 1.45, "HSE06": 1.59, "DD-PBE0": 1.61, "HISS": 1.87, "HSE06, relaxed": 1.59}, "log10_of_D0_in_cm²/s": {"r²SCAN": -0.7, "HSE06": -0.8, "DD-PBE0": -0.8, "HISS": -1.2, "HSE06, relaxed": -0.8}}, "notes": ["The defect was undone at 45 minima of charge +2, and gains of up to 0.66 eV were added back at 30 of all 527. Without that, r²SCAN's barrier in the search would be 1.66 eV and not 1.54."], "run_times": ["rough r²SCAN relaxations of a search, in our DFT code, 199 runs (162 atoms): 8 to 35 s each on one H200.", "rough r²SCAN searches for saddles, from guesses or nudged elastic bands, with their descents, in our DFT code, 204 runs (161 atoms): 26 to 136 s each on one H200.", "rough r²SCAN searches for saddles, from guesses or nudged elastic bands, with their descents, in our DFT code, 2 runs (161 atoms): 1,499 to 1,601 s each on 4 vCPUs (AMD EPYC).", "rough r²SCAN searches for saddles, from guesses or nudged elastic bands, with their descents, in our DFT code, 4 runs (161 atoms): 58 to 78 s each on one H100.", "rough r²SCAN relaxations of a search, in our DFT code, 3 runs (162 atoms): 9 to 23 s each on one H100.", "rough r²SCAN nudged elastic bands with twice the images, and their saddles and descents, in our DFT code, 3 runs (161 atoms): 36 to 58 s each on one H200.", "r²SCAN relaxation and single point, in our DFT code, 7 runs (161 atoms): 11 to 18 s each on one H200.", "single points in HSE06, DD-PBE0, HISS, with the search for lower states, in our DFT code, 14 runs (161 atoms): 34 to 52 s each on one H200.", "HSE06 relaxation and single point, in our DFT code, 7 runs (161 atoms): 19 to 22 s each on one H200.", "the whole cell's rough r²SCAN force constants, by finite differences, in our DFT code, 16 runs (161 atoms): 105 to 140 s each on one H200.", "single points in HSE06, DD-PBE0, HISS, with the search for lower states, in our DFT code, 3 runs (161 atoms): 38 to 46 s each on one H100.", "r²SCAN saddle search and single point, in our DFT code, 9 runs (161 atoms): 12 to 19 s each on one H200.", "HSE06 saddle search and single point, in our DFT code, 9 runs (161 atoms): 23 to 29 s each on one H200.", "the molecule O₂ in each method, in our DFT code (2 atoms): 46 s on one H200.", "r²SCAN saddle search and single point, in our DFT code (161 atoms): 170 s on 8 vCPUs (AMD EPYC).", "HSE06 saddle search and single point, in our DFT code (161 atoms): 41 s on one H100.", "the whole cell's rough r²SCAN force constants, by finite differences, in our DFT code (161 atoms): 133 s on one H100."]}